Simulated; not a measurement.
{"material": "F-43m TiPtSn(110) on Pm-3m LaAlO₃(110)", "family": "junctions of semiconductors and insulators", "design": {"substrate": "LaAlO3 Pm-3m", "film": "TiPtSn", "fit": 1}, "method": "One abrupt interface between two stoichiometric slabs in vacuum, at 0 K, with the film strained to the substrate. Indices are on the axes of each space group's standard setting. Each crystal was relaxed beforehand in r²SCAN+rVV10 in VASP. The learned potential PET-MAD ranked its faces and endings, and with D3 chose the arrangement, and but for magnetic metals and some other magnets set the film's thinning and inner displacements and each slab's far face, which DFT holds as they are. r²SCAN+rVV10 in our DFT code (PAW, 480 eV, dipole correction) relaxed up to 6 Å on each side of the interface, and the same atoms of each slab alone, for up to three pairs of endings. The values are those of the pair with the highest work of separation less the cost of its two cuts, which is the potential's less what the bare slabs gain in DFT. Band edges are those of the unstrained bulk crystals in HSE06, plus any spin–orbit shift from r²SCAN in VASP, lined up by the atoms' potentials in each slab's middle, and followed to the interface along any field there.", "check_against_measurements": {"summary": "The valence offsets were compared with published measurements on 103 pairs, whatever face was measured, and the conduction offsets on 40, many of them derived from measured gaps. They were 0.91 and 0.93 eV off (root mean square). Half of the valence offsets were within 0.38 eV, but 19 missed by over 1 eV, and the worst by 3.9 eV. Sorted afterwards, those with a face that is said to be made neutral by a partly filled plane, or with a warning of a field, did no better than predicting no change, and those with a gap of over 6 eV were about 1.2 eV off. The work and the dipole are unchecked. About a fifth of the library was added after this comparison: most of its magnets, ordered alloys and semimetals, every crystal of over 24 atoms, and those with Pr, Nd or a noble gas.", "properties": {"valence offset": {"bar": "missed, with a mean error in a change of 0.92 eV, against a bar of 0.35 and 1.76 for predicting no change", "least_change_taken_as_resolved": "0.95 eV"}, "conduction offset": {"bar": "missed, with a mean error in a change of 0.70 eV, against a bar of 0.35 and 1.42 for predicting no change", "least_change_taken_as_resolved": "0.95 eV"}}}, "known_limit": "Our DFT code often warns that a k-mesh, which is shifted off Γ, lacks the crystal's symmetry. For 107 bulk crystals with that warning, the HSE06 gaps were within 0.1 eV of VASP's. Its effect on the slabs is untested.", "warnings": ["Nothing tests how far the two crystals would react in time, or whether this interface could be grown. Other faces, endings or oxygen contents can give very different values."], "caution": "Some of these results are doubtful; see the notes after them.", "substrate": {"formula": "LaAlO3", "space_group": "Pm-3m", "lattice_lengths_A": [3.775, 3.775, 3.775], "face": "(110)", "cells_in_the_ending": 1, "outer_planes_before_relaxing": "O, LaAlO at 1.3 Å, O₂ at 2.7 Å (the cut goes through a plane of O₂, and leaves it partly filled, with O)", "on_the_relaxed_bare_face": "each element's outermost atom lies at a depth of 0.0 Å for O, 1.0 Å for Al and 1.0 Å for La", "hse06_gap_eV": 4.87, "r2scan_rvv10_gap_without_spin_orbit_coupling_eV": 4.0, "spin_orbit_coupling_included": true, "bare_ionisation_energy_eV": 7.61, "bare_electron_affinity_eV": 2.74}, "film": {"formula": "TiPtSn", "space_group": "F-43m", "lattice_lengths_A": [6.178, 6.178, 6.178], "face": "(110)", "cells_in_the_ending": 1, "outer_planes_before_relaxing": "TiPtSn, TiPtSn at 2.2 Å", "on_the_relaxed_bare_face": "each element's outermost atom lies at a depth of 0.0 Å for Sn, 0.4 Å for Ti and 0.4 Å for Pt", "note": "The lattice lengths are the unstrained crystal's, and the bare levels the strained film's.", "hse06_gap_eV": 1.21, "r2scan_rvv10_gap_without_spin_orbit_coupling_eV": 0.99, "spin_orbit_coupling_included": true, "bare_ionisation_energy_eV": 4.87, "bare_electron_affinity_eV": 3.66}, "fit": "3 cells of TiPtSn(110) on 4 of LaAlO₃(110), with [1-1-2] along [001], in 80.6 Å² and 239 atoms; the film is strained by −0.2% and −0.2% in the plane and +0.3% along its normal", "values": {"valence_offset_eV": 3.58, "conduction_offset_eV": -0.09, "work_of_separation_J_per_m2": 1.85, "shortest_distance_across_A": 1.84, "interface_dipole_eV": 0.83, "alignment": "between types I and II, as the two conduction edges are nearly level"}, "standard_errors": {}, "definitions": {"valence_offset_eV": "The film's valence edge less the substrate's.", "conduction_offset_eV": "The film's conduction edge less the substrate's.", "work_of_separation_J_per_m2": "The energy to part the interface into two relaxed slabs, with the film still strained.", "shortest_distance_across_A": "The shortest distance between an atom of the substrate and one of the film.", "interface_dipole_eV": "How far joining raises the film's levels against the substrate's, from where a common vacuum level puts them."}, "search": ["the learned potential PET-MAD, with D3's dispersion, relaxed 32 placings, and has a work of separation of 2.08 J/m² for this one", "LaAlO₃ ends, before relaxing and in one cell of its face, in O, LaAlO at 1.3 Å, O₂ at 2.7 Å (the cut goes through a plane of O₂, and leaves it partly filled, with O)", "TiPtSn ends, before relaxing and in one cell of its face, in TiPtSn, TiPtSn at 2.2 Å"], "other_endings": [], "bonding": "shortest distance across 1.84 Å (Ti–O, the film's atom first); contacts within 1.17 times their covalent radii and 0.7 Å of both atoms' shortest: Ti–O 5.0 per nm² at 1.84–2.15 Å, Sn–O 1.2 per nm² at 2.12 Å, Pt–Al 1.2 per nm² at 2.72 Å, Pt–La 2.5 per nm² at 3.03–3.62 Å, Sn–La 1.2 per nm² at 3.31 Å", "structure": {"cell_A": [[7.55, 0.0, 0.0], [0.0, 10.677, 0.0], [0.0, 0.0, 56.0]], "symbols": "O La Al O O O La Al O O O La Al O O O La Al O O O La Al O O O La Al O O O La Al O O O La Al O O O La Al O O O La Al O O O La Al O O O La Al O O O La Al O O O La Al O O O La Al O O O La Al O O O La Al O O O La Al O O O La Al O O O La Al O O O La Al O O O La Al O O O La Al O O O La Al O O O La Al O O O La Al O O O La Al O O O La Al O O Ti Pt Sn Ti Pt Sn Ti Pt Sn Ti Pt Sn Ti Pt Sn Ti Pt Sn Ti Pt Sn Ti Pt Sn Ti Pt Sn Ti Pt Sn Ti Pt Sn Ti Pt Sn Ti Pt Sn Ti Pt Sn Ti Pt Sn Ti Pt Sn Ti Pt Sn Ti Pt Sn Ti Pt Sn Ti Pt Sn Ti Pt Sn Ti Pt Sn Ti Pt Sn Ti Pt Sn Ti Pt Sn Ti Pt Sn Ti Pt Sn Ti Pt Sn Ti Pt Sn Ti Pt Sn Ti Pt Sn Ti Pt Sn Ti Pt Sn", "substrate_atoms": 140, "positions_from_the_learned_potential_A": [[1.89, 4.32, 7.03], [0.0, 5.28, 7.99], [1.89, 2.82, 8.1], [0.0, 2.53, 7.93], [1.89, 1.28, 9.24], [1.89, 3.9, 9.55], [7.55, 2.65, 10.74], [1.89, 5.34, 10.71], [0.0, 5.36, 10.71], [1.89, 4.06, 12.12], [1.89, 1.38, 12.01], [0.0, 0.0, 13.39], [1.89, 2.67, 13.39], [0.0, 2.67, 13.39], [1.89, 1.33, 14.72], [1.89, 4.0, 14.72], [0.0, 2.67, 16.06], [1.89, 0.0, 16.06], [0.0, 0.0, 16.06], [1.89, 4.0, 17.39], [1.89, 1.33, 17.39], [0.0, 0.0, 18.73], [1.89, 2.67, 18.73], [0.0, 2.67, 18.73], [1.84, 1.32, 20.07], [1.87, 4.03, 20.01], [0.02, 2.69, 21.33], [1.93, 0.01, 21.44], [0.0, 10.61, 21.54], [1.94, 3.93, 22.56], [1.98, 1.3, 22.76], [0.06, 0.08, 24.02], [1.87, 2.72, 24.06], [0.0, 2.59, 23.83], [1.78, 4.22, 25.04], [1.89, 9.66, 7.03], [0.0, 10.61, 7.99], [1.89, 8.16, 8.1], [0.0, 7.87, 7.93], [1.89, 6.62, 9.24], [1.89, 9.23, 9.55], [7.55, 7.99, 10.74], [1.89, 0.0, 10.71], [0.0, 0.02, 10.71], [1.89, 9.4, 12.12], [1.89, 6.72, 12.01], [0.0, 5.34, 13.39], [1.89, 8.01, 13.39], [0.0, 8.01, 13.39], [1.89, 6.67, 14.72], [1.89, 9.34, 14.72], [0.0, 8.01, 16.06], [1.89, 5.34, 16.06], [0.0, 5.34, 16.06], [1.89, 9.34, 17.39], [1.89, 6.67, 17.39], [0.0, 5.34, 18.73], [1.89, 8.01, 18.73], [0.0, 8.01, 18.73], [1.87, 6.71, 20.1], [1.87, 9.31, 20.14], [7.54, 7.99, 21.35], [1.92, 5.33, 21.36], [0.01, 5.38, 21.39], [2.06, 9.39, 22.95], [1.95, 6.67, 22.84], [0.11, 5.28, 23.88], [1.81, 8.03, 24.15], [7.49, 8.01, 23.91], [1.9, 1.36, 25.33], [5.66, 4.32, 7.03], [3.78, 5.28, 7.99], [5.66, 2.82, 8.1], [3.78, 2.53, 7.93], [5.66, 1.28, 9.24], [5.66, 3.9, 9.55], [3.77, 2.65, 10.74], [5.66, 5.34, 10.71], [3.78, 5.36, 10.71], [5.66, 4.06, 12.12], [5.66, 1.38, 12.01], [3.77, 0.0, 13.39], [5.66, 2.67, 13.39], [3.77, 2.67, 13.39], [5.66, 1.33, 14.72], [5.66, 4.0, 14.72], [3.77, 2.67, 16.06], [5.66, 0.0, 16.06], [3.77, 0.0, 16.06], [5.66, 4.0, 17.39], [5.66, 1.33, 17.39], [3.77, 0.0, 18.73], [5.66, 2.67, 18.73], [3.77, 2.67, 18.73], [5.71, 1.36, 20.14], [5.68, 4.05, 20.01], [3.77, 2.67, 21.39], [5.62, 10.66, 21.45], [3.77, 0.03, 21.33], [5.64, 3.91, 22.58], [5.61, 1.19, 22.95], [3.76, 0.13, 24.24], [5.74, 2.75, 24.04], [3.85, 2.66, 24.08], [5.92, 4.33, 25.08], [5.66, 9.66, 7.03], [3.78, 10.61, 7.99], [5.66, 8.16, 8.1], [3.78, 7.87, 7.93], [5.66, 6.62, 9.24], [5.66, 9.23, 9.55], [3.77, 7.99, 10.74], [5.66, 0.0, 10.71], [3.78, 0.02, 10.71], [5.66, 9.4, 12.12], [5.66, 6.72, 12.01], [3.77, 5.34, 13.39], [5.66, 8.01, 13.39], [3.77, 8.01, 13.39], [5.66, 6.67, 14.72], [5.66, 9.34, 14.72], [3.77, 8.01, 16.06], [5.66, 5.34, 16.06], [3.77, 5.34, 16.06], [5.66, 9.34, 17.39], [5.66, 6.67, 17.39], [3.77, 5.34, 18.73], [5.66, 8.01, 18.73], [3.77, 8.01, 18.73], [5.68, 6.73, 20.12], [5.69, 9.35, 20.09], [3.75, 7.99, 21.36], [5.63, 5.33, 21.39], [3.77, 5.37, 21.32], [5.44, 9.31, 22.77], [5.56, 6.61, 22.86], [3.74, 5.19, 24.18], [5.65, 8.03, 23.99], [3.72, 7.7, 24.48], [5.41, 9.01, 25.51], [3.79, 7.96, 48.62], [6.36, 1.77, 48.62], [3.75, 2.6, 48.97], [5.15, 0.92, 46.62], [2.63, 1.81, 46.57], [2.66, 9.84, 46.53], [1.38, 0.93, 44.37], [6.41, 1.82, 44.39], [6.41, 9.82, 44.4], [5.15, 0.93, 42.21], [5.15, 8.94, 42.21], [2.63, 9.82, 42.21], [6.41, 4.49, 40.02], [6.41, 1.82, 40.02], [3.89, 2.7, 40.02], [5.15, 0.93, 37.83], [2.64, 1.82, 37.83], [2.63, 9.82, 37.83], [1.38, 0.93, 35.64], [6.41, 1.82, 35.64], [3.89, 2.7, 35.64], [5.15, 0.93, 33.45], [2.64, 1.82, 33.45], [2.63, 9.82, 33.45], [1.37, 0.92, 31.27], [6.39, 1.81, 31.27], [3.88, 2.7, 31.27], [5.11, 0.9, 29.1], [2.57, 1.77, 29.12], [2.63, 9.75, 29.02], [1.28, 0.89, 26.98], [6.31, 1.71, 26.89], [3.91, 2.81, 27.13], [6.31, 4.4, 48.62], [1.33, 8.89, 48.62], [6.27, 9.72, 48.97], [0.12, 8.04, 46.62], [5.15, 8.93, 46.57], [5.18, 6.28, 46.53], [3.9, 8.04, 44.37], [1.38, 8.93, 44.39], [1.38, 6.26, 44.4], [0.12, 8.05, 42.21], [0.12, 5.38, 42.21], [5.15, 6.26, 42.21], [1.38, 0.93, 40.02], [1.38, 8.94, 40.02], [6.41, 9.82, 40.02], [0.12, 8.05, 37.83], [5.15, 8.94, 37.83], [5.15, 6.26, 37.83], [3.89, 8.05, 35.64], [1.38, 8.94, 35.64], [6.41, 9.82, 35.64], [0.12, 8.05, 33.45], [5.15, 8.94, 33.45], [5.15, 6.26, 33.45], [3.9, 8.06, 31.27], [1.39, 8.94, 31.26], [6.42, 9.82, 31.28], [0.17, 8.03, 29.1], [5.15, 8.97, 29.11], [5.22, 6.34, 29.2], [3.87, 7.98, 26.5], [1.58, 8.99, 26.68], [6.59, 9.76, 27.08], [1.27, 0.85, 48.62], [3.84, 5.33, 48.62], [1.24, 6.16, 48.97], [2.63, 4.48, 46.62], [0.12, 5.37, 46.57], [0.14, 2.72, 46.53], [6.41, 4.48, 44.37], [3.89, 5.38, 44.39], [3.89, 2.7, 44.4], [2.63, 4.49, 42.21], [2.64, 1.82, 42.21], [0.12, 2.7, 42.21], [3.89, 8.05, 40.02], [3.89, 5.38, 40.02], [1.37, 6.26, 40.02], [2.63, 4.49, 37.83], [0.12, 5.38, 37.83], [0.12, 2.7, 37.83], [6.41, 4.49, 35.64], [3.89, 5.38, 35.64], [1.37, 6.26, 35.64], [2.63, 4.49, 33.45], [0.12, 5.38, 33.45], [0.12, 2.7, 33.45], [6.42, 4.48, 31.28], [3.89, 5.38, 31.29], [1.38, 6.28, 31.31], [2.59, 4.51, 29.16], [0.12, 5.37, 29.15], [0.04, 2.7, 29.05], [6.23, 4.42, 26.91], [3.87, 5.49, 27.17], [1.26, 6.25, 26.88]], "relaxed_positions_A": [[1.89, 4.32, 7.03], [0.0, 5.28, 7.99], [1.89, 2.82, 8.1], [0.0, 2.53, 7.93], [1.89, 1.28, 9.24], [1.89, 3.9, 9.55], [7.55, 2.65, 10.74], [1.89, 5.34, 10.71], [0.0, 5.36, 10.71], [1.89, 4.06, 12.12], [1.89, 1.38, 12.01], [0.0, 0.0, 13.39], [1.89, 2.67, 13.39], [0.0, 2.67, 13.39], [1.89, 1.33, 14.72], [1.89, 4.0, 14.72], [0.0, 2.67, 16.06], [1.89, 0.0, 16.06], [0.0, 0.0, 16.06], [1.89, 4.0, 17.39], [1.89, 1.33, 17.39], [0.0, 0.0, 18.73], [1.89, 2.67, 18.73], [0.0, 2.67, 18.73], [1.83, 1.32, 20.06], [1.87, 4.05, 19.99], [0.02, 2.68, 21.35], [1.93, 0.01, 21.43], [0.0, 10.61, 21.53], [1.93, 3.91, 22.54], [1.97, 1.31, 22.75], [0.05, 0.08, 24.04], [1.87, 2.71, 24.05], [-0.01, 2.58, 23.83], [1.8, 4.21, 25.01], [1.89, 9.66, 7.03], [0.0, 10.61, 7.99], [1.89, 8.16, 8.1], [0.0, 7.87, 7.93], [1.89, 6.62, 9.24], [1.89, 9.23, 9.55], [7.55, 7.99, 10.74], [1.89, 0.0, 10.71], [0.0, 0.02, 10.71], [1.89, 9.4, 12.12], [1.89, 6.72, 12.01], [0.0, 5.34, 13.39], [1.89, 8.01, 13.39], [0.0, 8.01, 13.39], [1.89, 6.67, 14.72], [1.89, 9.34, 14.72], [0.0, 8.01, 16.06], [1.89, 5.34, 16.06], [0.0, 5.34, 16.06], [1.89, 9.34, 17.39], [1.89, 6.67, 17.39], [0.0, 5.34, 18.73], [1.89, 8.01, 18.73], [0.0, 8.01, 18.73], [1.87, 6.71, 20.1], [1.86, 9.32, 20.13], [7.53, 7.99, 21.38], [1.92, 5.33, 21.36], [0.0, 5.39, 21.38], [2.06, 9.39, 22.94], [1.95, 6.67, 22.86], [0.1, 5.26, 23.92], [1.82, 8.05, 24.19], [7.49, 8.03, 23.91], [1.9, 1.36, 25.33], [5.66, 4.32, 7.03], [3.78, 5.28, 7.99], [5.66, 2.82, 8.1], [3.78, 2.53, 7.93], [5.66, 1.28, 9.24], [5.66, 3.9, 9.55], [3.77, 2.65, 10.74], [5.66, 5.34, 10.71], [3.78, 5.36, 10.71], [5.66, 4.06, 12.12], [5.66, 1.38, 12.01], [3.77, 0.0, 13.39], [5.66, 2.67, 13.39], [3.77, 2.67, 13.39], [5.66, 1.33, 14.72], [5.66, 4.0, 14.72], [3.77, 2.67, 16.06], [5.66, 0.0, 16.06], [3.77, 0.0, 16.06], [5.66, 4.0, 17.39], [5.66, 1.33, 17.39], [3.77, 0.0, 18.73], [5.66, 2.67, 18.73], [3.77, 2.67, 18.73], [5.72, 1.36, 20.13], [5.68, 4.06, 19.99], [3.77, 2.66, 21.42], [5.63, 10.66, 21.44], [3.77, 0.03, 21.3], [5.64, 3.91, 22.57], [5.6, 1.19, 22.94], [3.76, 0.13, 24.26], [5.72, 2.76, 24.03], [3.85, 2.66, 24.06], [5.89, 4.3, 25.11], [5.66, 9.66, 7.03], [3.78, 10.61, 7.99], [5.66, 8.16, 8.1], [3.78, 7.87, 7.93], [5.66, 6.62, 9.24], [5.66, 9.23, 9.55], [3.77, 7.99, 10.74], [5.66, 0.0, 10.71], [3.78, 0.02, 10.71], [5.66, 9.4, 12.12], [5.66, 6.72, 12.01], [3.77, 5.34, 13.39], [5.66, 8.01, 13.39], [3.77, 8.01, 13.39], [5.66, 6.67, 14.72], [5.66, 9.34, 14.72], [3.77, 8.01, 16.06], [5.66, 5.34, 16.06], [3.77, 5.34, 16.06], [5.66, 9.34, 17.39], [5.66, 6.67, 17.39], [3.77, 5.34, 18.73], [5.66, 8.01, 18.73], [3.77, 8.01, 18.73], [5.67, 6.73, 20.12], [5.69, 9.37, 20.06], [3.75, 7.98, 21.41], [5.63, 5.34, 21.39], [3.77, 5.37, 21.31], [5.45, 9.29, 22.73], [5.56, 6.61, 22.86], [3.73, 5.2, 24.19], [5.64, 8.05, 24.0], [3.74, 7.74, 24.46], [5.4, 9.11, 25.48], [3.78, 7.98, 48.68], [6.35, 1.79, 48.68], [3.75, 2.61, 49.03], [5.14, 0.94, 46.68], [2.63, 1.83, 46.63], [2.65, 9.85, 46.59], [1.37, 0.94, 44.44], [6.4, 1.83, 44.45], [6.4, 9.84, 44.46], [5.14, 0.94, 42.27], [5.15, 8.95, 42.27], [2.63, 9.84, 42.27], [6.4, 4.5, 40.08], [6.4, 1.83, 40.08], [3.88, 2.72, 40.08], [5.14, 0.94, 37.89], [2.63, 1.83, 37.89], [2.63, 9.84, 37.89], [1.37, 0.94, 35.7], [6.4, 1.83, 35.7], [3.88, 2.72, 35.7], [5.14, 0.94, 33.51], [2.63, 1.83, 33.51], [2.63, 9.84, 33.51], [1.36, 0.94, 31.32], [6.39, 1.83, 31.33], [3.87, 2.73, 31.33], [5.1, 0.92, 29.16], [2.58, 1.8, 29.15], [2.65, 9.77, 29.07], [1.3, 0.9, 27.01], [6.33, 1.75, 26.98], [3.93, 2.84, 27.16], [6.3, 4.42, 48.68], [1.32, 8.91, 48.68], [6.26, 9.73, 49.03], [0.11, 8.05, 46.68], [5.14, 8.94, 46.63], [5.17, 6.29, 46.59], [3.89, 8.06, 44.44], [1.37, 8.95, 44.45], [1.37, 6.28, 44.46], [0.11, 8.06, 42.27], [0.11, 5.39, 42.27], [5.14, 6.28, 42.27], [1.37, 0.94, 40.08], [1.37, 8.95, 40.08], [6.4, 9.84, 40.08], [0.11, 8.06, 37.89], [5.15, 8.95, 37.89], [5.14, 6.28, 37.89], [3.89, 8.06, 35.7], [1.37, 8.95, 35.7], [6.4, 9.84, 35.7], [0.11, 8.06, 33.51], [5.15, 8.95, 33.51], [5.14, 6.28, 33.51], [3.9, 8.08, 31.32], [1.39, 8.96, 31.31], [6.42, 9.84, 31.35], [0.17, 8.05, 29.15], [5.19, 9.0, 29.16], [5.21, 6.37, 29.24], [3.85, 8.03, 26.5], [1.56, 9.02, 26.72], [6.56, 9.79, 27.11], [1.27, 0.86, 48.68], [3.84, 5.35, 48.68], [1.23, 6.17, 49.03], [2.63, 4.49, 46.68], [0.11, 5.39, 46.63], [0.14, 2.73, 46.59], [6.41, 4.5, 44.44], [3.89, 5.39, 44.45], [3.89, 2.72, 44.46], [2.63, 4.5, 42.27], [2.63, 1.83, 42.27], [0.11, 2.72, 42.27], [3.89, 8.06, 40.08], [3.89, 5.39, 40.08], [1.37, 6.28, 40.08], [2.63, 4.5, 37.89], [0.11, 5.39, 37.89], [0.11, 2.72, 37.89], [6.4, 4.5, 35.7], [3.89, 5.39, 35.7], [1.37, 6.28, 35.7], [2.63, 4.5, 33.51], [0.11, 5.39, 33.51], [0.11, 2.72, 33.51], [6.41, 4.49, 31.33], [3.88, 5.39, 31.35], [1.38, 6.3, 31.36], [2.57, 4.54, 29.16], [0.13, 5.41, 29.19], [0.06, 2.74, 29.12], [6.24, 4.49, 26.96], [3.86, 5.54, 27.21], [1.19, 6.29, 26.87]], "largest_force_eV_per_A": 0.06}, "notes_on_the_results": {"warnings": ["LaAlO₃'s bare levels, and so the dipole, are those of its partly filled plane, and may be far from a real surface's. So may the line-up, where the crystals hardly bond.", "Alone, the slab of TiPtSn has states deep in its gap, as a face that isn't fully reconstructed does. Its bare levels, the dipole and the work may therefore be far from a real surface's, and so may the line-up where the crystals hardly bond.", "The joined cell has rearranged, moving an atom of O in LaAlO₃ by 2.7 Å, and another search could end elsewhere.", "Alone, the slab of LaAlO₃ has rearranged, moving an atom of O by 2.4 Å, much as in the joined cell. Its bare levels are that slab's, and the work is measured against it."]}, "run_times": ["structure search with the learned potential PET-MAD and D3 (239 atoms): 830 s on 16 vCPUs (AMD EPYC).", "r²SCAN+rVV10 potentials and edges of a bulk crystal in our DFT code, 2 runs (3 to 5 atoms): 4 to 5 s each on 16 vCPUs (AMD EPYC).", "HSE06 band edges of a bulk crystal in our DFT code, 2 runs (3 to 5 atoms): 5 to 8 s each on 16 vCPUs (AMD EPYC).", "r²SCAN+rVV10 relaxation of a slab in our DFT code, 3 runs (99 to 239 atoms): 91 to 1,289 s each on 16 vCPUs (AMD EPYC, Intel Xeon).", "r²SCAN+rVV10 single point of a slab in our DFT code, 3 runs (99 to 239 atoms): 65 to 636 s each on 16 vCPUs (AMD EPYC, Intel Xeon)."]}